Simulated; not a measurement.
{"material": "Fm-3m YP(100) on P-4m2 AlInP₂(001) [zincblende (100)]", "family": "metals on semiconductors and insulators", "design": {"substrate": "AlInP2", "film": "YP", "fit": 1}, "method": "One abrupt interface between two stoichiometric slabs in vacuum, at 0 K, with the film strained to the substrate. Indices are on the axes of each space group's standard setting. Each crystal was relaxed beforehand in r²SCAN+rVV10 in VASP. The learned potential PET-MAD ranked its faces and endings, and with D3 chose the arrangement, and but for magnetic metals and some other magnets set the film's thinning and inner displacements and each slab's far face, which DFT holds as they are. r²SCAN+rVV10 in our DFT code (PAW, 480 eV, dipole correction) relaxed up to 6 Å on each side of the interface, and the same atoms of each slab alone, for up to three pairs of endings. The values are those of the pair with the highest work of separation less the cost of its two cuts, which is the potential's less what the bare slabs gain in DFT. Band edges are those of the unstrained bulk crystals in HSE06, plus any spin–orbit shift from r²SCAN in VASP, lined up by the atoms' potentials in each slab's middle, and followed to the interface along any field there.", "check_against_measurements": {"summary": "The barriers were compared with published measurements on 249 pairs, whatever face was measured and with a pair's two barriers related by its measured gap, and were 0.45 eV off for electrons and 0.53 for holes (root mean square), with the largest misses on wide gaps. Their differences between two substrates under one metal beat predicting none, though for electrons only narrowly without the gaps of over 5 eV, but those between two metals on one substrate didn't: they were 0.44 eV off against 0.38, though 70% of those measured at 0.2 eV or more had the right sign. The works were compared with those of 62 pairs, mostly from liquid drops on ceramics or glass and then raised by 28% (the median by which the solid metals' calculated surface energies exceed their liquids' measured surface tensions), and were 0.76 J/m² too high on average, most of all on nitrides, SiC and diamond, and their differences were worse than predicting none (1.04 against 0.54 J/m²). The dipole is unchecked. Where two metals' barriers were calculated to differ by 0.65 eV or more, the measured difference was typically a third of that, so a ranking of metals is the calculation's, and may not hold in real contacts. The 25 electron barriers that were calculated at 0.6 eV or less, with 1.5 eV or more for holes, were 0.5 eV too low on average. About a fifth of the library was added after this comparison: most of its magnets, ordered alloys and semimetals, every crystal of over 24 atoms, and those with Pr, Nd or a noble gas. Eleven electron barriers with those metals, seven of them Cr's, were then 0.77 eV off, or 0.43 without Cr on BN, which was 2.2 eV too low. Three more were stopped unfinished.", "properties": {"electron barrier": {"bar": "missed, with an error in a change of substrate of 0.63 eV, against a bar of 0.40 and 1.31 for predicting no change", "least_change_taken_as_resolved": "0.65 eV"}, "hole barrier": {"bar": "missed, with an error in a change of substrate of 0.80 eV, against a bar of 0.40 and 1.71 for predicting no change", "least_change_taken_as_resolved": "0.8 eV"}}, "failed": {"a barrier's change between two metals on one substrate": "an error of 0.44 eV, against a bar of 0.40 and 0.38 for predicting no change", "work of separation": "an error in a change of 1.04 J/m², against a bar of 0.45 and 0.54 for predicting no change"}}, "warnings": ["Under this face, AlInP₂'s ordered cell has planes with unlike shares of In and Al, where a random alloy's are alike. So its bare levels and the values belong to this ordering and ending, and needn't be the alloy's.", "AlInP₂ is a small ordered cell, which stands for a crystal whose mixed atoms are usually disordered. Its gap and band edges may differ from a random one's by a few tenths of an eV.", "Nothing tests how far the two crystals would react in time, or whether this interface could be grown. Other faces, endings or oxygen contents can give very different values."], "caution": "Some of these results are doubtful; see the notes after them.", "substrate": {"formula": "AlInP2", "space_group": "P-4m2", "lattice_lengths_A": [4.0, 4.0, 5.688], "face": "(001)", "cells_in_the_ending": 2, "outer_planes_before_relaxing": "In, P₂ at 1.5 Å, Al₂ at 2.8 Å", "on_the_relaxed_bare_face": "each element's outermost atom lies at a depth of 0.0 Å for In, 0.3 Å for P and 1.7 Å for Al", "hse06_gap_eV": 2.19, "r2scan_rvv10_gap_without_spin_orbit_coupling_eV": 1.84, "spin_orbit_coupling_included": true, "bare_ionisation_energy_eV": 5.24, "bare_electron_affinity_eV": 3.06}, "film": {"formula": "YP", "space_group": "Fm-3m", "lattice_lengths_A": [5.67, 5.67, 5.67], "face": "(100)", "cells_in_the_ending": 1, "outer_planes_before_relaxing": "YP, YP at 2.8 Å", "on_the_relaxed_bare_face": "each element's outermost atom lies at a depth of 0.0 Å for P and 0.1 Å for Y", "note": "The lattice lengths are the unstrained crystal's, and the bare levels the strained film's.", "bare_work_function_eV": 4.02}, "fit": "2 cells of YP(100) on 2 of AlInP₂(001), with [010] along [110], in 32.0 Å² and 52 atoms; the film is strained by −0.2% and −0.2% in the plane and +0.3% along its normal", "values": {"electron_barrier_eV": 1.7, "hole_barrier_eV": 0.49, "work_of_separation_J_per_m2": 1.25, "shortest_distance_across_A": 2.93, "interface_dipole_eV": -0.73}, "standard_errors": {}, "definitions": {"electron_barrier_eV": "The substrate's conduction edge less the Fermi level.", "hole_barrier_eV": "The Fermi level less the substrate's valence edge.", "work_of_separation_J_per_m2": "The energy to part the interface into two relaxed slabs, with the film still strained.", "shortest_distance_across_A": "The shortest distance between an atom of the substrate and one of the film.", "interface_dipole_eV": "How far joining raises the film's levels against the substrate's, from where a common vacuum level puts them."}, "search": ["the learned potential PET-MAD, with D3's dispersion, relaxed 32 placings, and has a work of separation of 1.28 J/m² for this one", "AlInP₂(001) is made neutral by a partly filled outer plane, and ends, before relaxing and in 2 cells of its face, in In, P₂ at 1.5 Å, Al₂ at 2.8 Å", "YP ends, before relaxing and in one cell of its face, in YP, YP at 2.8 Å", "AlInP₂'s indices are on its ordered cell's axes, and its (001) is the (100) face of its parent zincblende"], "other_endings": [], "bonding": "shortest distance across 2.93 Å (P–In, the film's atom first); contacts within 1.17 times their covalent radii and 0.7 Å of both atoms' shortest: Y–P 6.3 per nm² at 2.97 Å, Y–In 6.3 per nm² at 3.12 Å", "structure": {"cell_A": [[4.0, 4.0, 0.0], [-4.0, 4.0, 0.0], [0.0, 0.0, 48.0]], "symbols": "In P P Al Al P P In In P P Al Al P P In In P P Al Al P P In In P P Al Al P P In Y P Y P Y P Y P Y P Y P Y P Y P Y P Y P", "substrate_atoms": 32, "positions_from_the_learned_potential_A": [[-0.0, 0.01, 6.82], [-0.0, 5.65, 7.12], [-0.0, 2.36, 7.12], [2.0, 2.0, 8.48], [2.0, 6.0, 8.48], [2.02, 4.0, 9.8], [-2.02, 4.0, 9.8], [0.0, 0.0, 11.35], [0.0, 4.0, 11.35], [-0.0, 6.0, 12.9], [0.0, 2.0, 12.9], [2.0, 2.0, 14.19], [2.0, 6.0, 14.19], [2.0, 4.0, 15.48], [-2.0, 4.0, 15.48], [0.0, 0.0, 17.03], [0.0, 4.0, 17.03], [-0.0, 6.0, 18.58], [0.0, 2.0, 18.58], [2.0, 2.0, 19.88], [2.0, 6.0, 19.88], [2.0, 4.0, 21.17], [-2.0, 4.0, 21.17], [4.0, 4.0, 22.75], [-0.0, 4.0, 22.7], [-0.0, 5.97, 24.27], [-0.0, 2.03, 24.27], [-2.0, 6.0, 25.58], [2.0, 6.0, 25.58], [2.32, 4.0, 26.89], [-2.33, 4.0, 26.9], [-0.0, 3.99, 27.61], [2.0, 4.01, 41.06], [0.0, 6.01, 41.18], [0.0, 6.01, 38.33], [2.0, 4.01, 38.31], [2.0, 4.0, 35.49], [0.0, 6.0, 35.49], [0.0, 5.96, 32.64], [2.04, 4.01, 32.66], [2.13, 4.01, 29.87], [-0.0, 5.89, 29.81], [-2.0, 4.01, 41.06], [0.0, 2.01, 41.18], [0.0, 2.01, 38.33], [-2.0, 4.01, 38.31], [-2.0, 4.0, 35.49], [0.0, 2.0, 35.49], [0.0, 2.05, 32.64], [-2.04, 4.01, 32.66], [-2.13, 4.01, 29.87], [-0.0, 2.13, 29.8]], "relaxed_positions_A": [[-0.0, 0.01, 6.82], [-0.0, 5.65, 7.12], [-0.0, 2.36, 7.12], [2.0, 2.0, 8.48], [2.0, 6.0, 8.48], [2.02, 4.0, 9.8], [-2.02, 4.0, 9.8], [0.0, 0.0, 11.35], [0.0, 4.0, 11.35], [0.0, 6.0, 12.9], [0.0, 2.0, 12.9], [2.0, 2.0, 14.19], [2.0, 6.0, 14.19], [2.0, 4.0, 15.48], [-2.0, 4.0, 15.48], [0.0, 0.0, 17.03], [0.0, 4.0, 17.03], [0.0, 6.0, 18.58], [0.0, 2.0, 18.58], [2.0, 2.0, 19.88], [2.0, 6.0, 19.88], [2.0, 4.0, 21.17], [-2.0, 4.0, 21.17], [4.0, 4.0, 22.74], [-0.0, 4.0, 22.7], [-0.0, 5.97, 24.27], [-0.0, 2.03, 24.27], [-2.0, 6.0, 25.58], [2.0, 6.0, 25.58], [2.33, 4.0, 26.9], [-2.34, 4.0, 26.9], [-0.0, 3.99, 27.55], [2.0, 4.01, 41.08], [-0.0, 6.01, 41.2], [-0.0, 6.01, 38.35], [2.0, 4.01, 38.32], [2.0, 4.01, 35.51], [-0.0, 6.01, 35.51], [-0.0, 5.98, 32.66], [2.04, 4.01, 32.67], [2.1, 4.01, 29.86], [-0.0, 5.9, 29.8], [-2.0, 4.01, 41.08], [-0.0, 2.01, 41.2], [-0.0, 2.01, 38.35], [-2.0, 4.01, 38.32], [-2.0, 4.01, 35.51], [-0.0, 2.01, 35.51], [-0.0, 2.03, 32.66], [-2.04, 4.01, 32.67], [-2.11, 4.01, 29.86], [-0.0, 2.11, 29.8]], "largest_force_eV_per_A": 0.04}, "notes_on_the_results": {"known_limit": "Against measurements of liquid metals on crystals with a gap, this method's works of separation did worse than predicting no change. They are those of ideal, clean faces, and can be many times the measured ones, above all on diamond, SiC and nitrides. ", "warnings": ["AlInP₂'s bare levels, and so the dipole, are those of its partly filled plane, and may be far from a real surface's. So may the line-up, where the crystals hardly bond.", "YP has few states at its Fermi level, which its faces, strain or doping can therefore move, and it's calculated without spin–orbit coupling."]}, "run_times": ["structure search with the learned potential PET-MAD and D3 (52 atoms): 102 s on 16 vCPUs (AMD EPYC).", "r²SCAN+rVV10 potentials and edges of a bulk crystal in our DFT code (4 atoms): 5 s on 16 vCPUs (AMD EPYC).", "HSE06 band edges of a bulk crystal in our DFT code (4 atoms): 7 s on 16 vCPUs (AMD EPYC).", "r²SCAN+rVV10 relaxation of a slab in our DFT code, 3 runs (20 to 52 atoms): 22 to 100 s each on 16 vCPUs (Intel Xeon).", "r²SCAN+rVV10 single point of a slab in our DFT code, 3 runs (20 to 52 atoms): 36 to 292 s each on 16 vCPUs (AMD EPYC, Intel Xeon)."]}